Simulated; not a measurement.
{"formula": "SiTe2", "space_group": "Ibam", "property": "electric field gradients and quadrupole couplings", "method": {"name": "r²SCAN+rVV10", "program": "dft", "known_error": "In our tests on 74 crystals, 83 quadrupole couplings of various elements lay typically 10% from the measured ones, and within 25% four times in five, though small ones can be far off."}, "notes": ["The gradients are for atoms at rest. Vzz is the tensor's principal value of largest size.", "Spin–orbit coupling is left out, which can move the gradients at and beside Te. In our tests it moved some heavy elements' by next to nothing, and Bi's in Bi₂Se₃ by over half.", "The remaining notes are on the crystal's structure and ground state.", "With spin–orbit coupling a gap in r²SCAN+rVV10 is usually too narrow, so it needn't be nearer the real one than the gap without."], "caution": "Some of these results are doubtful; see the notes after them.", "values": {"sites": {"Si": {"Vzz_1e21_V_per_m2": 0.37, "asymmetry": 0.83, "Vzz_axis": "along b"}, "Te": {"Vzz_1e21_V_per_m2": -55.4, "asymmetry": 0.49}}}, "structure": {"cell": {"a": 6.79, "b": 9.488, "c": 6.438}, "sites": [["Si", "4a", 0, 0, 0.25], ["Te", "8j", 0.2185, 0.1326, 0]], "relaxed_in": "r²SCAN+rVV10", "starting_structure": "a guess, made by putting other elements into a known structure and scaling its cell"}, "ground_state": {"method": "r²SCAN+rVV10", "program": "dft", "energy_above_hull_meV_per_atom": 32, "magnetic_order": "none"}, "notes_on_the_results": {"notes": ["By Löwdin's projections, Si's p orbital along the axis of Vzz holds 0.85 electrons, and the two across it 0.81 each on average. These counts move charge from anions to cations, so they compare only between sites with like neighbours, and to about 0.03 electron. In our tests an imbalance of under 0.2 electron followed the gradient poorly.", "Where the asymmetry is near 1, Vzz's sign and axis say little.", "The remaining notes are on the crystal's structure and ground state.", "The crystal lies 32 meV per atom above another structure of this formula, one built by analogy with a form of SiS₂, in space group P2_1/c, whose strongest bonds, judged by their lengths, form a three-dimensional network.", "In r²SCAN+rVV10, a gap as narrow as this crystal's is often half the real one, or less."]}, "run_times": {"this_property": ["r²SCAN+rVV10 single point with electric field gradients (6 atoms, 192 k-points): 18 s on 4 vCPUs (AMD EPYC).", "r²SCAN+rVV10 single point (6 atoms, 192 k-points): 21 s on 4 vCPUs (AMD EPYC).", "Together these used 2.6 vCPU-minutes."]}}